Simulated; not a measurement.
{"series": "Core-level shifts of F in crystalline InGaZnO₄, with Ga and Zn ordered in rows", "what_changes": "its site, its partner and the charge", "about": "These values are gathered from the members' own records, and the series may have further members that aren't given here. A pair of members is compared in the methods that have both. The methods disagree on it if two put it in opposite orders, each by more than any stated margin, and it's otherwise too close to tell if one is within that margin. Signs are counted likewise. A percentage is null where the mean size is within the margin. Agreement between methods doesn't show that they're right.", "quantities": [{"quantity": "its F 1s shift, against the line of F_O(+1) in the same crystal, in eV", "methods_and_checks": ["Each is a ΔSCF shift in VASP, with a whole core hole, on r²SCAN's structure in a cell of 168 sites, and is positive for a higher binding energy. A small v is a vacancy. This method missed its lab check: r²SCAN's shifts of hosts' atoms were a mean 56% off those measured for the same bonds at surfaces, at interfaces and in films, mostly too large at charged defects and too small at neutral ones, and its shifts of guests were 89% off. That of Si–H in silicon had the wrong sign, and no metal's line was checked."], "members": [{"member": "Al_Ga–F_O(+1)", "note": "The F has 1 Al at 2.04 Å and 3 In at 2.39 to 2.43 Å. The site of O that holds F is of kind 4 of 4, which has 1 Ga at 1.94 Å and 3 In at 2.21 to 2.23 Å in the perfect crystal.", "r²SCAN": -0.02, "HSE06": -0.05, "PBEsol": -0.01}, {"member": "Al_Ga–F_i(-1)", "note": "The F has 1 Al at 1.82 Å, 2 Zn at 2.00 Å and 2 O at 2.27 Å.", "r²SCAN": -1.82, "HSE06": -1.9, "PBEsol": -1.58}, {"member": "Al_Zn–F_i(0)", "note": "The F has 1 Al at 1.83 Å, 1 Ga at 1.90 Å, 1 Zn at 2.11 Å and 3 O at 2.28 to 2.33 Å.", "r²SCAN": -0.58, "HSE06": -0.63, "PBEsol": -0.41}, {"member": "F_O–F_i(0), its first F", "note": "The F has 2 Ga at 1.83 to 1.98 Å and 1 F at 2.24 Å. The site of O that holds F is of kind 2 of 4, which has 2 Ga at 1.89 to 1.90 Å and 2 Zn at 1.99 to 2.34 Å in the perfect crystal.", "r²SCAN": -0.65, "HSE06": -0.65, "PBEsol": -0.55}, {"member": "F_O–F_i(0), its second F", "note": "The F has 1 Ga at 1.90 Å, 2 Zn at 1.95 to 2.16 Å, 1 F at 2.24 Å and 2 O at 2.35 to 2.36 Å. The site of O that holds F is of kind 2 of 4, which has 2 Ga at 1.89 to 1.90 Å and 2 Zn at 1.99 to 2.34 Å in the perfect crystal.", "r²SCAN": -1.32, "HSE06": -1.36, "PBEsol": -1.13}, {"member": "F_O–Li_Zn(0)", "note": "The F has 1 Li at 2.10 Å and 3 In at 2.27 to 2.29 Å. The site of O that holds F is of kind 3 of 4, which has 1 Zn at 1.98 Å and 3 In at 2.15 to 2.17 Å in the perfect crystal.", "r²SCAN": -0.56, "HSE06": -0.57, "PBEsol": -0.53}, {"member": "F_O–Mg_Zn(+1)", "note": "The F has 1 Mg at 2.03 Å and 3 In at 2.34 to 2.36 Å. The site of O that holds F is of kind 3 of 4, which has 1 Zn at 1.98 Å and 3 In at 2.15 to 2.17 Å in the perfect crystal.", "r²SCAN": 0.23, "HSE06": 0.21, "PBEsol": 0.21}, {"member": "F_O–N_O(0)", "note": "The F has 1 Ga at 1.92 Å and 2 Zn at 2.06 to 2.22 Å. The site of O that holds F is of kind 1 of 4, which has 2 Ga at 1.88 to 2.15 Å and 2 Zn at 1.97 Å in the perfect crystal. The site of O that holds N is of kind 2 of 4, which has 2 Ga at 1.89 to 1.90 Å and 2 Zn at 1.99 to 2.34 Å in the perfect crystal.", "r²SCAN": -0.32, "HSE06": -0.31, "PBEsol": -0.23}, {"member": "F_i(-1)", "note": "The F has 1 Ga at 1.96 Å, 2 Zn at 2.02 Å and 6 O at 2.35 to 2.43 Å.", "r²SCAN": -2.33, "HSE06": -2.4, "PBEsol": -2.09}, {"member": "F_i–F_i(-2), its first F", "note": "The F has 1 Ga at 1.87 Å, 2 Zn at 1.99 to 2.18 Å and 2 O at 2.37 to 2.42 Å. The empty site of O is of kind 2 of 4, which has 2 Ga at 1.90 Å and 2 Zn at 1.99 to 2.34 Å in the perfect crystal.", "r²SCAN": -2.09, "HSE06": -2.15, "PBEsol": -1.9}, {"member": "F_i–F_i(-2), its second F", "note": "The F has 2 Ga at 1.91 to 1.96 Å, 1 Zn at 2.23 Å and 3 O at 2.41 to 2.46 Å. The empty site of O is of kind 2 of 4, which has 2 Ga at 1.90 Å and 2 Zn at 1.99 to 2.34 Å in the perfect crystal.", "r²SCAN": -1.86, "HSE06": -1.92, "PBEsol": -1.7}, {"member": "F_i–F_i(0), its first F", "note": "The F has 1 Ga at 1.90 Å, 2 Zn at 1.93 to 2.38 Å and 1 F at 2.42 Å. The empty site of O is of kind 2 of 4, which has 2 Ga at 1.89 to 1.90 Å and 2 Zn at 1.99 to 2.34 Å in the perfect crystal.", "r²SCAN": -1.06, "HSE06": -1.1, "PBEsol": -0.92}, {"member": "F_i–F_i(0), its second F", "note": "The F has 2 Ga at 1.92 to 1.94 Å, 1 Zn at 2.30 Å, 1 F at 2.42 Å and 4 O at 2.43 to 2.47 Å. The empty site of O is of kind 2 of 4, which has 2 Ga at 1.89 to 1.90 Å and 2 Zn at 1.99 to 2.34 Å in the perfect crystal.", "r²SCAN": -1.23, "HSE06": -1.26, "PBEsol": -1.08}, {"member": "F_i–H_i(0)", "note": "The F has 1 Ga at 1.93 Å, 2 Zn at 1.99 to 2.04 Å and 3 O at 2.24 to 2.32 Å.", "r²SCAN": -1.42, "HSE06": -1.47, "PBEsol": -1.22}, {"member": "Hf_In–F_i(0)", "note": "The F has 1 Hf at 2.20 Å, 7 O at 2.27 to 2.69 Å, 2 Zn at 2.29 Å, 1 Ga at 2.32 Å and 2 In at 2.54 to 2.55 Å. The site of In that holds Hf is of kind 1 of 2, which has 6 O at 2.17 to 2.23 Å in the perfect crystal.", "r²SCAN": -2.03, "HSE06": -2.08, "PBEsol": -1.8}, {"member": "Mg_Zn–F_i(-1)", "note": "The F has 1 Mg at 1.91 Å, 1 Ga at 1.95 Å, 1 Zn at 2.01 Å and 6 O at 2.32 to 2.48 Å.", "r²SCAN": -2.04, "HSE06": -2.12, "PBEsol": -1.8}, {"member": "Sn_Ga–F_i(0)", "note": "The F has 1 Sn at 2.03 Å, 2 Zn at 2.04 Å and 6 O at 2.38 to 2.45 Å.", "r²SCAN": -1.43, "HSE06": -1.48, "PBEsol": -1.24}, {"member": "W_In–F_i(+2)", "note": "The F has 2 In at 2.18 to 2.23 Å, 2 Zn at 2.18 to 2.65 Å and 6 O at 2.24 to 2.62 Å. The site of In that holds W is of kind 1 of 2, which has 6 O at 2.17 to 2.23 Å in the perfect crystal.", "r²SCAN": -1.22, "HSE06": -1.24, "PBEsol": -1.06}], "agreement": {"margin": 0.1, "all methods": {"on_each_member's_sign": {"agree": 17, "disagree": 0, "too_close_to_tell": 1}, "on_each_pair's_order": {"agree": 139, "disagree": 0, "too_close_to_tell": 14}}, "HSE06 against r²SCAN": {"on_each_member's_sign": {"agree": 17, "disagree": 0, "too_close_to_tell": 1}, "on_each_pair's_order": {"agree": 141, "disagree": 0, "too_close_to_tell": 12}, "mean_difference": -0.0406, "mean_absolute_difference_as_percent_of_the_mean_size": 3.4, "mean_absolute_difference_in_changes_between_members_as_percent_of_their_mean_size": 3.4}, "PBEsol against r²SCAN": {"on_each_member's_sign": {"agree": 17, "disagree": 0, "too_close_to_tell": 1}, "on_each_pair's_order": {"agree": 139, "disagree": 0, "too_close_to_tell": 14}, "mean_difference": 0.151, "mean_absolute_difference_as_percent_of_the_mean_size": 12.4, "mean_absolute_difference_in_changes_between_members_as_percent_of_their_mean_size": 10.1}}}]}